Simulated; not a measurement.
{"material": "Fm-3m Rb₂Se(110) on Fdd2 Ag₂O₃(110)", "family": "junctions of semiconductors and insulators", "design": {"substrate": "Ag2O3", "film": "Rb2Se", "fit": 1}, "method": "One abrupt interface between two stoichiometric slabs in vacuum, at 0 K, with the film strained to the substrate. Indices are on the axes of each space group's standard setting. Each crystal was relaxed beforehand in r²SCAN+rVV10 in VASP. The learned potential PET-MAD ranked its faces and endings, and with D3 chose the arrangement, and but for magnetic metals and some other magnets set the film's thinning and inner displacements and each slab's far face, which DFT holds as they are. r²SCAN+rVV10 in our DFT code (PAW, 480 eV, dipole correction) relaxed up to 6 Å on each side of the interface, and the same atoms of each slab alone, for up to three pairs of endings. The values are those of the pair with the highest work of separation less the cost of its two cuts, which is the potential's less what the bare slabs gain in DFT. Band edges are those of the unstrained bulk crystals in HSE06, plus any spin–orbit shift from r²SCAN in VASP, lined up by the atoms' potentials in each slab's middle, and followed to the interface along any field there.", "check_against_measurements": {"summary": "The valence offsets were compared with published measurements on 103 pairs, whatever face was measured, and the conduction offsets on 40, many of them derived from measured gaps. They were 0.91 and 0.93 eV off (root mean square). Half of the valence offsets were within 0.38 eV, but 19 missed by over 1 eV, and the worst by 3.9 eV. Sorted afterwards, those with a face that is said to be made neutral by a partly filled plane, or with a warning of a field, did no better than predicting no change, and those with a gap of over 6 eV were about 1.2 eV off. The work and the dipole are unchecked. About a fifth of the library was added after this comparison: most of its magnets, ordered alloys and semimetals, every crystal of over 24 atoms, and those with Pr, Nd or a noble gas.", "properties": {"valence offset": {"bar": "missed, with a mean error in a change of 0.92 eV, against a bar of 0.35 and 1.76 for predicting no change", "least_change_taken_as_resolved": "0.95 eV"}, "conduction offset": {"bar": "missed, with a mean error in a change of 0.70 eV, against a bar of 0.35 and 1.42 for predicting no change", "least_change_taken_as_resolved": "0.95 eV"}}}, "known_limit": "Our DFT code often warns that a k-mesh, which is shifted off Γ, lacks the crystal's symmetry. For 107 bulk crystals with that warning, the HSE06 gaps were within 0.1 eV of VASP's. Its effect on the slabs is untested.", "warnings": ["Nothing tests how far the two crystals would react in time, or whether this interface could be grown. Other faces, endings or oxygen contents can give very different values."], "caution": "Some of these results are doubtful; see the notes after them.", "substrate": {"formula": "Ag2O3", "space_group": "Fdd2", "lattice_lengths_A": [10.478, 12.9, 3.621], "face": "(110)", "cells_in_the_ending": 1, "outer_planes_before_relaxing": "O, Ag at 0.7 Å, AgO₂ at 1.4 Å, AgO₂ at 2.7 Å (the cut goes through a plane of O₂, and leaves it partly filled, with O)", "on_the_relaxed_bare_face": "each element's outermost atom lies at a depth of 0.0 Å for O and 0.9 Å for Ag", "hse06_gap_eV": 1.7, "r2scan_rvv10_gap_without_spin_orbit_coupling_eV": 0.71, "spin_orbit_coupling_included": true, "bare_ionisation_energy_eV": 8.02, "bare_electron_affinity_eV": 6.32}, "film": {"formula": "Rb2Se", "space_group": "Fm-3m", "lattice_lengths_A": [7.993, 7.993, 7.993], "face": "(110)", "cells_in_the_ending": 1, "outer_planes_before_relaxing": "Rb₂Se, Rb₂Se at 2.8 Å", "on_the_relaxed_bare_face": "each element's outermost atom lies at a depth of 0.0 Å for Rb and 0.3 Å for Se", "note": "The lattice lengths are the unstrained crystal's, and the bare levels the strained film's.", "hse06_gap_eV": 2.63, "r2scan_rvv10_gap_without_spin_orbit_coupling_eV": 2.12, "spin_orbit_coupling_included": true, "bare_ionisation_energy_eV": 3.93, "bare_electron_affinity_eV": 1.3}, "fit": "2 cells of Rb₂Se(110) on 3 of Ag₂O₃(110), with [001] along [1-10], in 90.3 Å² and 222 atoms; the film is strained by +4.0% and −3.9% in the plane and +0.4% along its normal", "values": {"valence_offset_eV": 0.35, "conduction_offset_eV": 1.28, "work_of_separation_J_per_m2": 1.45, "shortest_distance_across_A": 1.8, "interface_dipole_eV": -3.73, "alignment": "staggered (type II), with the lower conduction edge in Ag₂O₃ and the higher valence edge in Rb₂Se"}, "standard_errors": {}, "definitions": {"valence_offset_eV": "The film's valence edge less the substrate's.", "conduction_offset_eV": "The film's conduction edge less the substrate's.", "work_of_separation_J_per_m2": "The energy to part the interface into two relaxed slabs, with the film still strained.", "shortest_distance_across_A": "The shortest distance between an atom of the substrate and one of the film.", "interface_dipole_eV": "How far joining raises the film's levels against the substrate's, from where a common vacuum level puts them."}, "search": ["the learned potential PET-MAD, with D3's dispersion, relaxed 32 placings, and has a work of separation of 1.54 J/m² for this one", "Ag₂O₃ ends, before relaxing and in one cell of its face, in O, Ag at 0.7 Å, AgO₂ at 1.4 Å, AgO₂ at 2.7 Å (the cut goes through a plane of O₂, and leaves it partly filled, with O)", "Rb₂Se ends, before relaxing and in one cell of its face, in Rb₂Se, Rb₂Se at 2.8 Å"], "other_endings": [], "bonding": "shortest distance across 1.80 Å (Se–O, the film's atom first); contacts within 1.17 times their covalent radii and 0.7 Å of both atoms' shortest: Se–O 2.2 per nm² at 1.80–1.84 Å, Rb–O 7.8 per nm² at 2.59–3.23 Å, Rb–Ag 3.3 per nm² at 3.16–3.39 Å", "structure": {"cell_A": [[0.0, 8.309, 0.0], [-10.863, 0.0, 0.0], [0.0, 0.0, 57.6]], "symbols": "O Ag O Ag O O Ag O Ag O O Ag O Ag O O Ag O Ag O O Ag O Ag O O Ag O Ag O O Ag O Ag O O Ag O Ag O O Ag O Ag O O Ag O Ag O O Ag O Ag O O Ag O Ag O O Ag O Ag O O Ag O Ag O O Ag O Ag O O Ag O Ag O O Ag O Ag O O Ag O Ag O O Ag O Ag O O Ag O Ag O O Ag O Ag O O Ag O Ag O O Ag O Ag O O Ag O Ag O O Ag O Ag O O Ag O Ag O O Ag O Ag O O Ag O Ag O O Ag O Ag O O Ag O Ag O O Ag O Ag O O Ag O Ag O O Ag O Ag O O Ag O Ag O O Ag O Ag O O Ag O Ag O Rb Rb Se Rb Rb Se Rb Rb Se Rb Rb Se Rb Rb Se Rb Rb Se Rb Rb Se Rb Rb Se Rb Rb Se Rb Rb Se Rb Rb Se Rb Rb Se Rb Rb Se Rb Rb Se", "substrate_atoms": 180, "positions_from_the_learned_potential_A": [[-3.94, 2.69, 7.24], [-5.73, 2.51, 7.95], [-5.89, 4.85, 8.54], [-5.65, 6.9, 8.79], [-5.06, 0.57, 8.72], [-6.78, 2.49, 9.87], [-7.27, 4.43, 9.93], [-3.98, 6.42, 10.05], [-4.56, 1.22, 10.57], [-5.8, 8.16, 11.28], [-4.93, 4.09, 11.39], [-4.52, 6.85, 11.99], [-4.04, 1.68, 12.52], [-7.24, 3.65, 12.77], [-6.75, 5.61, 12.82], [-4.94, 7.49, 13.88], [-5.43, 1.15, 13.93], [-5.84, 3.11, 14.16], [-6.33, 6.24, 14.69], [-3.96, 4.9, 15.38], [-6.68, 0.75, 15.38], [-6.33, 3.56, 16.07], [-5.84, 6.69, 16.6], [-5.43, 0.34, 16.83], [-4.94, 2.31, 16.88], [-6.75, 4.19, 17.94], [-7.24, 6.16, 17.99], [-4.03, 8.12, 18.22], [-4.52, 2.94, 18.75], [-5.77, 1.6, 19.45], [-4.87, 5.75, 19.45], [-4.52, 0.26, 20.14], [-4.03, 3.39, 20.67], [-7.24, 5.35, 20.9], [-6.75, 7.32, 20.95], [-4.94, 0.89, 22.01], [-5.43, 2.86, 22.06], [-5.84, 4.81, 22.29], [-6.33, 7.95, 22.82], [-3.96, 6.61, 23.51], [-6.68, 2.45, 23.51], [-6.33, 5.27, 24.21], [-5.84, 0.09, 24.74], [-5.43, 2.05, 24.97], [-4.94, 4.02, 25.02], [-6.72, 5.89, 26.07], [-7.25, 7.85, 26.11], [-4.06, 1.48, 26.37], [-4.52, 4.66, 26.9], [-5.75, 3.32, 27.62], [-4.9, 7.39, 27.55], [-4.48, 1.98, 28.3], [-3.96, 5.12, 28.83], [-7.08, 7.07, 29.04], [-6.71, 0.71, 29.17], [-4.54, 2.74, 30.17], [-5.25, 4.63, 30.28], [-5.82, 6.52, 30.54], [-6.45, 1.93, 30.87], [-6.05, 3.83, 32.08], [-0.32, 2.69, 7.24], [-2.11, 2.51, 7.95], [-2.26, 4.85, 8.54], [-2.02, 6.9, 8.79], [-1.43, 0.57, 8.72], [-3.16, 2.49, 9.87], [-3.65, 4.43, 9.93], [-0.35, 6.42, 10.05], [-0.94, 1.22, 10.57], [-2.18, 8.16, 11.28], [-1.31, 4.09, 11.39], [-0.89, 6.85, 11.99], [-0.42, 1.68, 12.52], [-3.62, 3.65, 12.77], [-3.13, 5.61, 12.82], [-1.32, 7.49, 13.88], [-1.81, 1.15, 13.93], [-2.22, 3.11, 14.16], [-2.71, 6.24, 14.69], [-0.34, 4.9, 15.38], [-3.06, 0.75, 15.38], [-2.71, 3.56, 16.07], [-2.22, 6.69, 16.6], [-1.81, 0.34, 16.83], [-1.32, 2.31, 16.88], [-3.13, 4.19, 17.94], [-3.62, 6.16, 17.99], [-0.41, 8.12, 18.22], [-0.9, 2.94, 18.75], [-2.15, 1.6, 19.45], [-1.25, 5.75, 19.45], [-0.9, 0.26, 20.14], [-0.41, 3.39, 20.67], [-3.62, 5.35, 20.9], [-3.13, 7.32, 20.95], [-1.32, 0.89, 22.01], [-1.81, 2.86, 22.06], [-2.22, 4.81, 22.29], [-2.71, 7.95, 22.82], [-0.34, 6.61, 23.51], [-3.06, 2.45, 23.51], [-2.71, 5.27, 24.21], [-2.22, 0.09, 24.74], [-1.81, 2.05, 24.97], [-1.32, 4.02, 25.02], [-3.11, 5.89, 26.07], [-3.65, 7.84, 26.1], [-0.41, 1.54, 26.35], [-0.94, 4.67, 26.91], [-2.28, 3.37, 27.55], [-1.24, 7.5, 27.6], [-1.12, 1.93, 28.21], [-0.46, 5.15, 28.83], [-3.6, 7.09, 29.0], [-3.19, 0.7, 29.09], [-1.5, 2.54, 30.3], [-1.72, 4.75, 30.46], [-2.33, 6.77, 30.61], [-1.71, 0.44, 30.77], [-2.63, 4.53, 32.33], [-7.56, 2.69, 7.24], [-9.35, 2.51, 7.95], [-9.51, 4.85, 8.54], [-9.27, 6.9, 8.79], [-8.68, 0.57, 8.72], [-10.4, 2.49, 9.87], [-0.03, 4.43, 9.93], [-7.6, 6.42, 10.05], [-8.18, 1.22, 10.57], [-9.42, 8.16, 11.28], [-8.55, 4.09, 11.39], [-8.14, 6.85, 11.99], [-7.66, 1.68, 12.52], [-10.86, 3.65, 12.77], [-10.37, 5.61, 12.82], [-8.56, 7.49, 13.88], [-9.05, 1.15, 13.93], [-9.47, 3.11, 14.16], [-9.95, 6.24, 14.69], [-7.58, 4.9, 15.38], [-10.3, 0.75, 15.38], [-9.95, 3.56, 16.07], [-9.47, 6.69, 16.6], [-9.05, 0.34, 16.83], [-8.56, 2.31, 16.88], [-10.37, 4.19, 17.94], [-10.86, 6.16, 17.99], [-7.66, 8.12, 18.22], [-8.14, 2.94, 18.75], [-9.4, 1.6, 19.45], [-8.49, 5.75, 19.45], [-8.14, 0.26, 20.14], [-7.66, 3.39, 20.67], [-10.86, 5.35, 20.9], [-10.37, 7.32, 20.95], [-8.56, 0.89, 22.01], [-9.05, 2.86, 22.06], [-9.47, 4.81, 22.29], [-9.95, 7.95, 22.82], [-7.58, 6.61, 23.51], [-10.3, 2.45, 23.51], [-9.95, 5.27, 24.21], [-9.47, 0.09, 24.74], [-9.05, 2.05, 24.97], [-8.56, 4.02, 25.02], [-10.36, 5.89, 26.09], [-0.02, 7.87, 26.11], [-7.64, 1.5, 26.35], [-8.11, 4.66, 26.9], [-9.35, 3.32, 27.65], [-8.43, 7.46, 27.63], [-8.09, 1.92, 28.27], [-7.44, 5.1, 28.78], [-10.74, 7.09, 28.98], [-10.46, 0.85, 29.12], [-8.4, 2.65, 30.2], [-8.85, 4.71, 30.15], [-9.32, 6.64, 30.32], [-10.38, 2.43, 30.41], [-10.23, 4.13, 31.48], [-9.53, 6.53, 50.36], [-9.52, 2.61, 50.36], [-6.81, 4.57, 50.1], [-6.81, 2.51, 47.42], [-6.81, 6.64, 47.43], [-9.53, 0.42, 47.6], [-9.52, 6.68, 44.64], [-9.52, 2.47, 44.64], [-6.81, 4.58, 44.64], [-6.81, 2.53, 41.8], [-6.8, 6.62, 41.8], [-9.52, 0.42, 41.8], [-9.52, 6.68, 38.97], [-9.52, 2.47, 38.97], [-6.81, 4.58, 38.97], [-6.71, 2.49, 36.14], [-6.79, 6.7, 36.07], [-9.51, 0.4, 36.16], [-10.07, 6.6, 32.79], [-9.4, 2.42, 33.41], [-6.93, 4.7, 33.42], [-4.09, 6.53, 50.36], [-4.09, 2.61, 50.36], [-1.38, 4.57, 50.1], [-1.38, 2.51, 47.42], [-1.38, 6.64, 47.43], [-4.1, 0.42, 47.6], [-4.09, 6.68, 44.64], [-4.09, 2.47, 44.64], [-1.37, 4.58, 44.64], [-1.37, 2.53, 41.8], [-1.37, 6.62, 41.8], [-4.09, 0.42, 41.8], [-4.09, 6.68, 38.97], [-4.09, 2.47, 38.97], [-1.37, 4.58, 38.97], [-1.44, 2.34, 36.32], [-1.45, 6.73, 36.21], [-4.14, 0.41, 36.15], [-4.22, 6.76, 32.69], [-3.79, 2.19, 32.74], [-1.62, 4.44, 33.81]], "relaxed_positions_A": [[-3.94, 2.69, 7.24], [-5.73, 2.51, 7.95], [-5.89, 4.85, 8.54], [-5.65, 6.9, 8.79], [-5.06, 0.57, 8.72], [-6.78, 2.49, 9.87], [-7.27, 4.43, 9.93], [-3.98, 6.42, 10.05], [-4.56, 1.22, 10.57], [-5.8, 8.16, 11.28], [-4.93, 4.09, 11.39], [-4.52, 6.85, 11.99], [-4.04, 1.68, 12.52], [-7.24, 3.65, 12.77], [-6.75, 5.61, 12.82], [-4.94, 7.49, 13.88], [-5.43, 1.15, 13.93], [-5.84, 3.11, 14.16], [-6.33, 6.24, 14.69], [-3.96, 4.9, 15.38], [-6.68, 0.75, 15.38], [-6.33, 3.56, 16.07], [-5.84, 6.69, 16.6], [-5.43, 0.34, 16.83], [-4.94, 2.31, 16.88], [-6.75, 4.19, 17.94], [-7.24, 6.16, 17.99], [-4.03, 8.12, 18.22], [-4.52, 2.94, 18.75], [-5.77, 1.6, 19.45], [-4.87, 5.75, 19.45], [-4.52, 0.26, 20.14], [-4.03, 3.39, 20.67], [-7.24, 5.35, 20.9], [-6.75, 7.32, 20.95], [-4.94, 0.89, 22.01], [-5.43, 2.86, 22.06], [-5.84, 4.81, 22.29], [-6.33, 7.95, 22.82], [-3.96, 6.61, 23.51], [-6.68, 2.45, 23.51], [-6.33, 5.27, 24.21], [-5.84, 0.09, 24.74], [-5.43, 2.05, 24.97], [-4.94, 4.02, 25.02], [-6.74, 5.89, 26.07], [-7.23, 7.86, 26.13], [-4.07, 1.49, 26.38], [-4.51, 4.64, 26.9], [-5.72, 3.31, 27.66], [-4.88, 7.4, 27.54], [-4.45, 1.97, 28.33], [-3.95, 5.11, 28.82], [-7.08, 7.04, 29.04], [-6.74, 0.68, 29.2], [-4.57, 2.71, 30.19], [-5.24, 4.61, 30.29], [-5.87, 6.5, 30.56], [-6.45, 1.86, 30.94], [-6.11, 3.79, 32.05], [-0.32, 2.69, 7.24], [-2.11, 2.51, 7.95], [-2.26, 4.85, 8.54], [-2.02, 6.9, 8.79], [-1.43, 0.57, 8.72], [-3.16, 2.49, 9.87], [-3.65, 4.43, 9.93], [-0.35, 6.42, 10.05], [-0.94, 1.22, 10.57], [-2.18, 8.16, 11.28], [-1.31, 4.09, 11.39], [-0.89, 6.85, 11.99], [-0.42, 1.68, 12.52], [-3.62, 3.65, 12.77], [-3.13, 5.61, 12.82], [-1.32, 7.49, 13.88], [-1.81, 1.15, 13.93], [-2.22, 3.11, 14.16], [-2.71, 6.24, 14.69], [-0.34, 4.9, 15.38], [-3.06, 0.75, 15.38], [-2.71, 3.56, 16.07], [-2.22, 6.69, 16.6], [-1.81, 0.34, 16.83], [-1.32, 2.31, 16.88], [-3.13, 4.19, 17.94], [-3.62, 6.16, 17.99], [-0.41, 8.12, 18.22], [-0.9, 2.94, 18.75], [-2.15, 1.6, 19.45], [-1.25, 5.75, 19.45], [-0.9, 0.26, 20.14], [-0.41, 3.39, 20.67], [-3.62, 5.35, 20.9], [-3.13, 7.32, 20.95], [-1.32, 0.89, 22.01], [-1.81, 2.86, 22.06], [-2.22, 4.81, 22.29], [-2.71, 7.95, 22.82], [-0.34, 6.61, 23.51], [-3.06, 2.45, 23.51], [-2.71, 5.27, 24.21], [-2.22, 0.09, 24.74], [-1.81, 2.05, 24.97], [-1.32, 4.02, 25.02], [-3.12, 5.89, 26.07], [-3.64, 7.85, 26.1], [-0.43, 1.53, 26.36], [-0.93, 4.66, 26.89], [-2.25, 3.36, 27.52], [-1.22, 7.46, 27.59], [-1.1, 1.95, 28.21], [-0.44, 5.11, 28.82], [-3.6, 7.06, 28.98], [-3.18, 0.66, 29.1], [-1.5, 2.58, 30.25], [-1.72, 4.75, 30.43], [-2.31, 6.73, 30.57], [-1.74, 0.45, 30.8], [-2.66, 4.5, 32.24], [-7.56, 2.69, 7.24], [-9.35, 2.51, 7.95], [-9.51, 4.85, 8.54], [-9.27, 6.9, 8.79], [-8.68, 0.57, 8.72], [-10.4, 2.49, 9.87], [-0.03, 4.43, 9.93], [-7.6, 6.42, 10.05], [-8.18, 1.22, 10.57], [-9.42, 8.16, 11.28], [-8.55, 4.09, 11.39], [-8.14, 6.85, 11.99], [-7.66, 1.68, 12.52], [-10.86, 3.65, 12.77], [-10.37, 5.61, 12.82], [-8.56, 7.49, 13.88], [-9.05, 1.15, 13.93], [-9.47, 3.11, 14.16], [-9.95, 6.24, 14.69], [-7.58, 4.9, 15.38], [-10.3, 0.75, 15.38], [-9.95, 3.56, 16.07], [-9.47, 6.69, 16.6], [-9.05, 0.34, 16.83], [-8.56, 2.31, 16.88], [-10.37, 4.19, 17.94], [-10.86, 6.16, 17.99], [-7.66, 8.12, 18.22], [-8.14, 2.94, 18.75], [-9.4, 1.6, 19.45], [-8.49, 5.75, 19.45], [-8.14, 0.26, 20.14], [-7.66, 3.39, 20.67], [-10.86, 5.35, 20.9], [-10.37, 7.32, 20.95], [-8.56, 0.89, 22.01], [-9.05, 2.86, 22.06], [-9.47, 4.81, 22.29], [-9.95, 7.95, 22.82], [-7.58, 6.61, 23.51], [-10.3, 2.45, 23.51], [-9.95, 5.27, 24.21], [-9.47, 0.09, 24.74], [-9.05, 2.05, 24.97], [-8.56, 4.02, 25.02], [-10.37, 5.89, 26.09], [-0.0, 7.87, 26.12], [-7.65, 1.5, 26.36], [-8.1, 4.64, 26.89], [-9.33, 3.3, 27.66], [-8.41, 7.45, 27.63], [-8.07, 1.92, 28.29], [-7.46, 5.09, 28.78], [-10.75, 7.05, 28.97], [-10.53, 0.8, 29.15], [-8.4, 2.61, 30.23], [-8.84, 4.69, 30.16], [-9.37, 6.6, 30.32], [-10.38, 2.41, 30.41], [-10.21, 4.09, 31.49], [-9.5, 6.52, 50.32], [-9.5, 2.59, 50.32], [-6.78, 4.56, 50.06], [-6.78, 2.49, 47.38], [-6.78, 6.63, 47.39], [-9.5, 0.41, 47.56], [-9.49, 6.67, 44.6], [-9.49, 2.46, 44.6], [-6.78, 4.56, 44.6], [-6.78, 2.52, 41.76], [-6.78, 6.61, 41.76], [-9.49, 0.41, 41.76], [-9.49, 6.67, 38.93], [-9.49, 2.46, 38.93], [-6.78, 4.56, 38.93], [-6.68, 2.49, 36.15], [-6.75, 6.68, 36.07], [-9.49, 0.39, 36.11], [-9.89, 6.59, 32.86], [-9.22, 2.39, 33.35], [-6.83, 4.72, 33.46], [-4.07, 6.52, 50.32], [-4.06, 2.59, 50.32], [-1.35, 4.56, 50.06], [-1.35, 2.49, 47.38], [-1.35, 6.63, 47.39], [-4.07, 0.41, 47.56], [-4.06, 6.67, 44.6], [-4.06, 2.46, 44.6], [-1.35, 4.56, 44.6], [-1.35, 2.52, 41.76], [-1.35, 6.61, 41.76], [-4.06, 0.41, 41.76], [-4.06, 6.67, 38.93], [-4.06, 2.46, 38.93], [-1.35, 4.56, 38.93], [-1.4, 2.36, 36.25], [-1.41, 6.72, 36.19], [-4.09, 0.4, 36.08], [-4.19, 6.76, 32.68], [-3.81, 2.2, 32.79], [-1.62, 4.49, 33.71]], "largest_force_eV_per_A": 0.04}, "notes_on_the_results": {"warnings": ["The slab of Ag₂O₃ carries a field, by which its levels are put 0.21 eV lower at the interface than in its middle. The values are less sure for that.", "Alone, the slab of Ag₂O₃ has states deep in its gap, as a face that isn't fully reconstructed does. Its bare levels, the dipole and the work may therefore be far from a real surface's, and so may the line-up where the crystals hardly bond.", "The joined cell has next to no gap in r²SCAN, so the offsets depend on how the states there are filled.", "The joined cell has rearranged, moving an atom of Ag in Ag₂O₃ by 1.3 Å, and another search could end elsewhere."]}, "run_times": ["structure search with the learned potential PET-MAD and D3 (222 atoms): 801 s on 16 vCPUs (AMD EPYC).", "r²SCAN+rVV10 potentials and edges of a bulk crystal in our DFT code, 2 runs (3 to 10 atoms): 5 to 10 s each on 16 vCPUs (AMD EPYC, Intel Xeon).", "HSE06 band edges of a bulk crystal in our DFT code, 2 runs (3 to 10 atoms): 5 to 29 s each on 16 vCPUs (AMD EPYC, Intel Xeon).", "r²SCAN+rVV10 relaxation of a slab in our DFT code, 3 runs (42 to 222 atoms): 22 to 557 s each on 16 vCPUs (AMD EPYC).", "r²SCAN+rVV10 single point of a slab in our DFT code, 3 runs (42 to 222 atoms): 37 to 443 s each on 16 vCPUs (AMD EPYC)."]}